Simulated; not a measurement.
{"reaction": "AlCl3 + SiH2Cl2 → Al(SiHCl2)Cl2 + HCl", "what": "Silylation in the gas: the SiHCl2 of SiH2Cl2 takes the place of Cl on Al, and that leaves with its H.", "about": "One reaction of two uncharged molecules in the gas. The first is a precursor for atomic layer or chemical vapour deposition, a fragment of one or the product of its earlier exchanges, and the other a co-reactant, etchant, by-product or radical that it may meet. Such reactions run where doses overlap, and are only analogues of those on a surface. The reaction was listed by rule, so the same pair may react faster in another way, and its molecules may never have been made. Each is taken as a monomer, though some, such as BH3 and many of Al's, dimerise. Formulas show which atoms are joined, and no multiple bonds.", "method": {"program": "PySCF 2.15.1, in Gaussian basis sets with density fitting. Elements beyond Kr have scalar-relativistic core potentials, and lighter ones no relativity.", "search": "The learned potential OrbMol-v2 searched each molecule's shapes, conformers and spins. It sought the path from random guesses with the bonds half made, and by drawing the free molecules together, and followed each saddle down on both sides. Isomers of one complex are taken to interconvert freely.", "structures": "The lowest few forms of each molecule and the lowest path's saddles were relaxed in ωB97X-D3(BJ), in def2-TZVP with def2-SVP on C and H. So were that path's intermediates, and the reactants' complex and the deepest one where the potential binds them by over 34 kJ/mol, in one whole spin. That functional also gave the harmonic vibrations (by finite differences), the dipoles, the Mayer bond orders and the Hirshfeld charges, whose free atoms are spherical, spin-restricted Hartree–Fock ones.", "energies": "Single points on those structures in def2-TZVPD, with no counterpoise correction. ωB97M-V is the main method, and each molecule has the spin that is lowest in it. Open shells are unrestricted, and so is a singlet saddle, pair's complex or molecule with a partly filled d shell, where ωB97X-D3(BJ) finds that lower. Those states were tested for stability only in that functional, from which the others start. The d⁰ molecules of Cr, Ru and Os were tested too, unless a doubt says otherwise, but are taken as open shells only where all four functionals prefer that by 8 kJ/mol or more, since exact exchange favours it. Other singlet molecules are restricted and untested. r²SCAN has no exact exchange, and usually puts barriers too low. Spin–orbit coupling is left out, but for the levels of free O, OH and halogen atoms, which are from separate first-order PBE0 runs in our DFT code.", "CCSD(T)": "On restricted Hartree–Fock orbitals with a frozen core, in def2-TZVPP, plus MP2's change on going to def2-QZVPP. It isn't extrapolated to a complete basis. Transition metals' outer s and p shells, and the d shells of Ga to Br and In to I, are correlated in these valence bases with no counterpoise correction, which overbinds their saddles and complexes (by up to 26 kJ/mol, or 39%, in a few tests in MP2).", "thermal_terms": "Ideal gases at 1 bar, of rigid rotors with unscaled harmonic vibrations, each in one conformer. The entropy of modes under about 100 cm⁻¹ is damped by Grimme's formula. All the methods share these terms.", "rates": "Transition-state theory from the free reactants over each saddle, with Eckart's tunnelling. That is in series with their meeting, as hard spheres 5 Å across, and with the products' parting, by detailed balance with such a meeting (or for a single product, with its falling apart at kT/h). They're forward rates, in the limit of high pressure, with any complex in a steady state. An error of 10 kJ/mol changes one eightfold at 300 °C. The shared entropies' error can be tenfold too, and isn't in the spread."}, "known_errors": ["Against measurements on small molecules, ωB97M-V missed three of our five marks. Its reaction enthalpies are off by 7 kJ/mol on average (8%) in 27 cases with no transition metal, which passed, and by 20 (24%) in 14 with one, which missed. Its 16 rates of abstraction are off threefold on average, which passed. Its 12 other rates are off twentyfold, and their changes between like cases by 106%, which missed. The worst are its only two of transition metals: Ti(NMe2)4 with NH3 is ten million times too slow, for no known reason, and Fe(CO)4 with H2, which changes spin, 20,000 times too fast. Its 20 activation energies are off by 7 kJ/mol (42%), which missed. In that order CCSD(T), which lacks that Ti case, is off by 6%, 16%, elevenfold, eightfold and 21%. Four more cases have no calculated rate. Nearly all the rates are of silanes and germanes, and none is of Mo, W, Ru, Rh or Ir, nor of an exchange between centres, a silylation, an addition to an oxo or a transfer of O.", "In 47 random cases with a rate, most of them small, a separate search from other random starts gave one over ten times higher in 1 (2%), by 300,000 times, and over ten times lower in 2.", "DFT refines only the potential's lowest saddle for a stage, unless that fails. "], "molecules": {"AlCl3": {"spin": "singlet", "reacting_bonds": ["Al–Cl 2.07 Å, order 1.27"], "charges_e": ["Al +0.54"], "dipole_D": 0.0, "symmetry_number": 6}, "SiH2Cl2": {"spin": "singlet", "reacting_bonds": ["H–Si 1.47 Å, order 0.94"], "dipole_D": 1.23, "symmetry_number": 2}, "Al(SiHCl2)Cl2": {"spin": "singlet", "reacting_bonds": ["Al–Si 2.42 Å, order 0.88"], "charges_e": ["Al +0.45"], "dipole_D": 1.07, "symmetry_number": 1}, "HCl": {"spin": "singlet", "reacting_bonds": ["H–Cl 1.28 Å, order 0.99"], "dipole_D": 1.26, "symmetry_number": 1}}, "reaction_enthalpy_at_298_K_kJ_mol": {"ωB97M-V": 152.8, "PW6B95-D3(BJ)": 144.0, "PBE0-D3(BJ)": 135.7, "r²SCAN-D4": 150.0, "CCSD(T)": 150.4, "range": "17.1 kJ/mol, 12% of their mean size", "signs": "agree"}, "of_which_zero_point_kJ_mol": -6.1, "reaction_entropy_at_298_K_J_mol_K": 1.6, "ωB97M-V_reaction_free_energy_at_1_bar_kJ_mol": {"100 °C": 153.1, "200 °C": 154.1, "300 °C": 155.0, "400 °C": 156.1}, "paths": [{"whole_spin": "singlet", "tries": 216, "path": "The lowest found. A lower one may exist.", "stages": [{"saddle_between": "the reactants' complex and the products' complex, by descents in DFT", "imaginary_mode_cm-1": "839i", "enthalpy_over_the_free_reactants_at_298_K_kJ_mol": {"ωB97M-V": 174.0, "PW6B95-D3(BJ)": 157.3, "PBE0-D3(BJ)": 139.0, "r²SCAN-D4": 143.4, "CCSD(T)": 176.6, "range": "37.6 kJ/mol, 24% of their mean size", "signs": "agree"}, "of_which_zero_point_kJ_mol": -6.5, "entropy_at_298_K_J_mol_K": -152.2, "parting": ["Al–Cl 2.31 Å, order 0.68", "H–Si 2.02 Å, order 0.23"], "forming": ["Al–Si 2.54 Å, order 0.61", "H–Cl 1.47 Å, order 0.53"], "other_bonds_between_the_two": ["Al–H 1.86 Å, order 0.15"], "charge_on_the_first_reactants_atoms_e": -0.01, "structure_Å": "Al 0.00 0.00 0.00; Cl 0.99 -1.64 0.82; Cl -2.03 0.34 0.25; Cl 1.19 1.93 0.43; Cl 2.53 -0.06 -2.97; Si 0.55 0.14 -2.48; H 1.01 1.29 -0.88; H -0.16 -1.08 -2.95; Cl -0.24 1.75 -3.47"}], "lowest_complexes_found": [{"what": "the reactants' complex", "enthalpy_over_the_free_reactants_at_298_K_kJ_mol": {"ωB97M-V": -43.7, "PW6B95-D3(BJ)": -45.8, "PBE0-D3(BJ)": -45.8, "r²SCAN-D4": -41.8, "range": "4.0 kJ/mol, 9% of their mean size", "signs": "agree"}, "entropy_at_298_K_J_mol_K": -147.2, "parting": ["Al–Cl 2.11 Å, order 1.11", "H–Si 1.47 Å, order 0.94"], "forming": ["Al–Si 3.42 Å, order 0.02", "H–Cl 3.10 Å, order 0.00"], "other_bonds_between_the_two": ["Al–Cl 2.42 Å, order 0.47"], "charge_on_the_first_reactants_atoms_e": -0.24}]}], "rates": {"°C": [100, 200, 300, 400], "log10_rate_constant_cm3_per_molecule_and_s": {"ωB97M-V": [-38.7, -33.5, -30.2, -27.7], "PW6B95-D3(BJ)": [-36.3, -31.7, -28.6, -26.5], "PBE0-D3(BJ)": [-33.8, -29.7, -27.0, -25.0], "r²SCAN-D4": [-34.6, -30.3, -27.4, -25.4], "CCSD(T)": [-39.0, -33.8, -30.4, -28.0], "range": [5.2, 4.1, 3.4, 3.0]}, "ωB97M-V_log10_chance_per_collision": [-29.1, -24.0, -20.7, -18.3], "ωB97M-V_limited_at_300_°C_by": "a saddle", "ωB97M-V_tunnelling_factor_at_the_highest_saddle": [1.6, 1.3, 1.2, 1.1]}, "run_times": ["search over shapes, conformers and spins, with the learned potential OrbMol-v2, 4 runs (2 to 7 atoms): 10 to 18 s each on 4 vCPUs (AMD EPYC, Intel Xeon).", "ωB97X-D3(BJ) relaxations and vibrations, and single points in four functionals, in PySCF, 3 runs (2 to 5 atoms): 8 to 68 s each on 4 vCPUs (AMD EPYC).", "ωB97X-D3(BJ) relaxations and vibrations, and single points in four functionals, in PySCF (7 atoms): 310 s on 8 vCPUs (AMD EPYC).", "search for a reaction's path, with the learned potential OrbMol-v2, 2 runs (9 atoms): 148 to 200 s each on 16 vCPUs (Intel Xeon).", "ωB97X-D3(BJ) saddle search and vibrations, and single points in four functionals, in PySCF (9 atoms): 1,891 s on 8 vCPUs (AMD EPYC).", "ωB97X-D3(BJ) relaxation of a complex, its vibrations, and single points in four functionals, in PySCF (9 atoms): 658 s on 8 vCPUs (AMD EPYC).", "CCSD(T) in a triple-zeta basis, and MP2 in that and a quadruple-zeta one, in PySCF (9 atoms): 764 s on 16 vCPUs (Intel Xeon).", "CCSD(T) in a triple-zeta basis, and MP2 in that and a quadruple-zeta one, in PySCF, 3 runs (2 to 5 atoms): 4 to 81 s each on 4 vCPUs (AMD EPYC).", "CCSD(T) in a triple-zeta basis, and MP2 in that and a quadruple-zeta one, in PySCF (7 atoms): 380 s on 8 vCPUs (AMD EPYC)."]}